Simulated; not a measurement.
{"material": "P-42₁m BaTe₃(001) on P2₁/c NdS₂(100)", "family": "junctions of semiconductors and insulators", "design": {"substrate": "NdS2", "film": "BaTe3", "fit": 1}, "method": "One abrupt interface between two stoichiometric slabs in vacuum, at 0 K, with the film strained to the substrate. Indices are on the axes of each space group's standard setting. Each crystal was relaxed beforehand in r²SCAN+rVV10 in VASP. The learned potential PET-MAD ranked its faces and endings, and with D3 chose the arrangement, and but for magnetic metals and some other magnets set the film's thinning and inner displacements and each slab's far face, which DFT holds as they are. r²SCAN+rVV10 in our DFT code (PAW, 480 eV, dipole correction) relaxed up to 6 Å on each side of the interface, and the same atoms of each slab alone, for up to three pairs of endings. The values are those of the pair with the highest work of separation less the cost of its two cuts, which is the potential's less what the bare slabs gain in DFT. Band edges are those of the unstrained bulk crystals in HSE06, plus any spin–orbit shift from r²SCAN in VASP, lined up by the atoms' potentials in each slab's middle, and followed to the interface along any field there.", "check_against_measurements": {"summary": "The valence offsets were compared with published measurements on 103 pairs, whatever face was measured, and the conduction offsets on 40, many of them derived from measured gaps. They were 0.91 and 0.93 eV off (root mean square). Half of the valence offsets were within 0.38 eV, but 19 missed by over 1 eV, and the worst by 3.9 eV. Sorted afterwards, those with a face that is said to be made neutral by a partly filled plane, or with a warning of a field, did no better than predicting no change, and those with a gap of over 6 eV were about 1.2 eV off. The work and the dipole are unchecked. About a fifth of the library was added after this comparison: most of its magnets, ordered alloys and semimetals, every crystal of over 24 atoms, and those with Pr, Nd or a noble gas.", "properties": {"valence offset": {"bar": "missed, with a mean error in a change of 0.92 eV, against a bar of 0.35 and 1.76 for predicting no change", "least_change_taken_as_resolved": "0.95 eV"}, "conduction offset": {"bar": "missed, with a mean error in a change of 0.70 eV, against a bar of 0.35 and 1.42 for predicting no change", "least_change_taken_as_resolved": "0.95 eV"}}}, "warnings": ["The 4f electrons of Nd are held in the core, as for a trivalent atom, by pslibrary's PAW files with an added f projector that was set by agreement with VASP.", "In real NdS₂, 4f levels can lie inside this gap, which may then be narrower, and neither code has them.", "Nothing tests how far the two crystals would react in time, or whether this interface could be grown. Other faces, endings or oxygen contents can give very different values."], "caution": "Some of these results are doubtful; see the notes after them.", "substrate": {"formula": "NdS2", "space_group": "P2_1/c", "lattice_lengths_A": [8.099, 4.035, 8.038], "face": "(100)", "cells_in_the_ending": 1, "outer_planes_before_relaxing": "S₂, Nd₂ at 0.7 Å, S₄ at 3.0 Å", "on_the_relaxed_bare_face": "each element's outermost atom lies at a depth of 0.0 Å for S and 0.8 Å for Nd", "hse06_gap_eV": 1.02, "r2scan_rvv10_gap_without_spin_orbit_coupling_eV": 0.57, "spin_orbit_coupling_included": true, "bare_ionisation_energy_eV": 6.01, "bare_electron_affinity_eV": 4.99}, "film": {"formula": "BaTe3", "space_group": "P-42_1m", "lattice_lengths_A": [7.971, 7.971, 4.426], "face": "(001)", "cells_in_the_ending": 1, "outer_planes_before_relaxing": "Te₂, Te at 1.7 Å, Ba₂ at 2.2 Å, Te at 2.7 Å (the cut goes through a plane of Te₄, and leaves it partly filled, with Te₂)", "on_the_relaxed_bare_face": "each element's outermost atom lies at a depth of 0.0 Å for Te and 2.0 Å for Ba", "note": "The lattice lengths are the unstrained crystal's, and the bare levels the strained film's.", "hse06_gap_eV": 1.38, "r2scan_rvv10_gap_without_spin_orbit_coupling_eV": 1.07, "spin_orbit_coupling_included": true, "bare_ionisation_energy_eV": 6.1, "bare_electron_affinity_eV": 4.72}, "fit": "1 cell of BaTe₃(001) on 2 of NdS₂(100), with [100] along [001], in 64.9 Å² and 112 atoms; the film is strained by +1.2% and +0.8% in the plane and −0.5% along its normal", "values": {"valence_offset_eV": -0.57, "conduction_offset_eV": -0.2, "work_of_separation_J_per_m2": 0.32, "shortest_distance_across_A": 3.41, "interface_dipole_eV": -0.47, "alignment": "staggered (type II), with the lower conduction edge in BaTe₃ and the higher valence edge in NdS₂"}, "standard_errors": {}, "definitions": {"valence_offset_eV": "The film's valence edge less the substrate's.", "conduction_offset_eV": "The film's conduction edge less the substrate's.", "work_of_separation_J_per_m2": "The energy to part the interface into two relaxed slabs, with the film still strained.", "shortest_distance_across_A": "The shortest distance between an atom of the substrate and one of the film.", "interface_dipole_eV": "How far joining raises the film's levels against the substrate's, from where a common vacuum level puts them."}, "search": ["the learned potential PET-MAD, with D3's dispersion, relaxed 32 placings, and has a work of separation of 0.30 J/m² for this one", "NdS₂ ends, before relaxing and in one cell of its face, in S₂, Nd₂ at 0.7 Å, S₄ at 3.0 Å", "BaTe₃ ends, before relaxing and in one cell of its face, in Te₂, Te at 1.7 Å, Ba₂ at 2.2 Å, Te at 2.7 Å (the cut goes through a plane of Te₄, and leaves it partly filled, with Te₂)", "the potential has no spin, and was given La in place of Nd"], "other_endings": [], "bonding": "shortest distance across 3.41 Å (Te–Nd, the film's atom first); contacts within 1.17 times their covalent radii and 0.7 Å of both atoms' shortest: Te–Nd 3.1 per nm² at 3.41–3.45 Å", "structure": {"cell_A": [[0.0, 8.038, 0.0], [-8.07, 0.0, 0.0], [0.0, 0.0, 60.48]], "symbols": "S S Nd Nd S S S S Nd Nd S S S S Nd Nd S S S S Nd Nd S S S S Nd Nd S S S S Nd Nd S S S S Nd Nd S S S S Nd Nd S S S S Nd Nd S S S S Nd Nd S S S S Nd Nd S S S S Nd Nd S S Te Te Te Ba Ba Te Te Te Te Te Te Ba Ba Te Te Te Te Te Te Ba Ba Te Te Te Te Te Te Ba Ba Te Te Te Te Te Te Ba Ba Te Te Te", "substrate_atoms": 72, "positions_from_the_learned_potential_A": [[-2.96, 1.01, 6.82], [-3.09, 5.04, 6.83], [-0.83, 2.97, 7.66], [-1.18, 6.99, 7.66], [-2.64, 3.16, 9.9], [-3.42, 7.18, 9.9], [-1.39, 4.87, 9.94], [-0.62, 0.85, 9.94], [-3.18, 5.05, 12.21], [-2.87, 1.04, 12.21], [-1.05, 7.02, 12.95], [-0.96, 3.01, 12.95], [-2.98, 1.0, 15.1], [-3.07, 5.02, 15.1], [-0.85, 2.97, 15.84], [-1.17, 6.99, 15.84], [-2.64, 3.15, 18.06], [-3.41, 7.17, 18.06], [-1.39, 4.88, 18.1], [-0.63, 0.86, 18.1], [-3.18, 5.06, 20.31], [-2.87, 1.04, 20.31], [-1.05, 7.03, 21.05], [-0.96, 3.01, 21.05], [-2.98, 1.01, 23.2], [-3.07, 5.02, 23.2], [-0.85, 2.98, 23.94], [-1.17, 6.99, 23.94], [-2.64, 3.16, 26.22], [-3.4, 7.18, 26.2], [-1.4, 4.87, 26.26], [-0.62, 0.86, 26.25], [-3.19, 5.06, 28.57], [-2.85, 1.05, 28.45], [-1.08, 7.03, 29.33], [-0.95, 3.01, 29.42], [-7.0, 1.01, 6.82], [-7.13, 5.04, 6.83], [-4.87, 2.97, 7.66], [-5.22, 6.99, 7.66], [-6.67, 3.16, 9.9], [-7.45, 7.18, 9.9], [-5.43, 4.87, 9.94], [-4.66, 0.85, 9.94], [-7.22, 5.05, 12.21], [-6.9, 1.04, 12.21], [-5.09, 7.02, 12.95], [-5.0, 3.01, 12.95], [-7.02, 1.0, 15.1], [-7.11, 5.02, 15.1], [-4.89, 2.97, 15.84], [-5.2, 6.99, 15.84], [-6.68, 3.15, 18.06], [-7.44, 7.17, 18.06], [-5.43, 4.88, 18.1], [-4.66, 0.86, 18.1], [-7.22, 5.06, 20.31], [-6.9, 1.04, 20.31], [-5.09, 7.03, 21.05], [-5.0, 3.01, 21.05], [-7.02, 1.01, 23.2], [-7.11, 5.02, 23.2], [-4.89, 2.98, 23.94], [-5.2, 6.99, 23.94], [-6.68, 3.15, 26.21], [-7.45, 7.19, 26.21], [-5.43, 4.85, 26.24], [-4.65, 0.84, 26.23], [-7.24, 5.06, 28.45], [-6.9, 1.03, 28.56], [-5.14, 6.99, 29.2], [-4.96, 2.97, 29.33], [-7.56, 4.65, 53.65], [-2.68, 1.48, 53.66], [-1.08, 3.06, 52.01], [-1.07, 7.09, 51.6], [-5.12, 3.07, 51.59], [-5.1, 7.09, 50.83], [-6.79, 0.72, 49.35], [-3.42, 5.4, 49.35], [-7.49, 4.71, 49.3], [-2.73, 1.41, 49.3], [-1.07, 3.06, 47.69], [-1.07, 7.07, 47.15], [-5.1, 3.06, 47.15], [-5.11, 7.08, 46.62], [-6.72, 0.64, 44.96], [-3.49, 5.47, 44.97], [-7.53, 4.66, 44.94], [-2.68, 1.45, 44.94], [-1.07, 3.06, 43.29], [-1.07, 7.07, 42.75], [-5.1, 3.06, 42.75], [-5.11, 7.08, 42.21], [-6.72, 0.64, 40.56], [-3.49, 5.47, 40.56], [-7.53, 4.66, 40.54], [-2.68, 1.45, 40.54], [-1.07, 3.06, 38.89], [-1.07, 7.07, 38.35], [-5.1, 3.06, 38.35], [-5.11, 7.08, 37.81], [-6.75, 0.68, 36.19], [-3.46, 5.44, 36.19], [-7.45, 4.74, 36.17], [-2.74, 1.39, 36.09], [-1.04, 3.08, 34.64], [-1.05, 7.05, 33.96], [-5.13, 3.06, 33.94], [-5.15, 7.06, 33.38], [-6.88, 0.77, 31.99], [-3.37, 5.35, 32.02]], "relaxed_positions_A": [[-2.96, 1.01, 6.82], [-3.09, 5.04, 6.83], [-0.83, 2.97, 7.66], [-1.18, 6.99, 7.66], [-2.64, 3.16, 9.9], [-3.42, 7.18, 9.9], [-1.39, 4.87, 9.94], [-0.62, 0.85, 9.94], [-3.18, 5.05, 12.21], [-2.87, 1.04, 12.21], [-1.05, 7.02, 12.95], [-0.96, 3.01, 12.95], [-2.98, 1.0, 15.1], [-3.07, 5.02, 15.1], [-0.85, 2.97, 15.84], [-1.17, 6.99, 15.84], [-2.64, 3.15, 18.06], [-3.41, 7.17, 18.06], [-1.39, 4.88, 18.1], [-0.63, 0.86, 18.1], [-3.18, 5.06, 20.31], [-2.87, 1.04, 20.31], [-1.05, 7.03, 21.05], [-0.96, 3.01, 21.05], [-2.98, 1.01, 23.2], [-3.07, 5.02, 23.2], [-0.85, 2.98, 23.94], [-1.17, 6.99, 23.94], [-2.64, 3.15, 26.17], [-3.39, 7.16, 26.15], [-1.4, 4.89, 26.22], [-0.61, 0.88, 26.21], [-3.23, 5.08, 28.45], [-2.82, 1.07, 28.34], [-1.08, 7.03, 29.23], [-0.93, 3.01, 29.33], [-7.0, 1.01, 6.82], [-7.13, 5.04, 6.83], [-4.87, 2.97, 7.66], [-5.22, 6.99, 7.66], [-6.67, 3.16, 9.9], [-7.45, 7.18, 9.9], [-5.43, 4.87, 9.94], [-4.66, 0.85, 9.94], [-7.22, 5.05, 12.21], [-6.9, 1.04, 12.21], [-5.09, 7.02, 12.95], [-5.0, 3.01, 12.95], [-7.02, 1.0, 15.1], [-7.11, 5.02, 15.1], [-4.89, 2.97, 15.84], [-5.2, 6.99, 15.84], [-6.68, 3.15, 18.06], [-7.44, 7.17, 18.06], [-5.43, 4.88, 18.1], [-4.66, 0.86, 18.1], [-7.22, 5.06, 20.31], [-6.9, 1.04, 20.31], [-5.09, 7.03, 21.05], [-5.0, 3.01, 21.05], [-7.02, 1.01, 23.2], [-7.11, 5.02, 23.2], [-4.89, 2.98, 23.94], [-5.2, 6.99, 23.94], [-6.69, 3.13, 26.16], [-7.44, 7.18, 26.15], [-5.43, 4.87, 26.2], [-4.65, 0.86, 26.19], [-7.27, 5.09, 28.34], [-6.86, 1.04, 28.45], [-5.16, 6.98, 29.12], [-4.93, 2.95, 29.24], [-7.55, 4.66, 53.59], [-2.68, 1.49, 53.59], [-1.08, 3.07, 51.94], [-1.07, 7.1, 51.53], [-5.11, 3.08, 51.53], [-5.09, 7.1, 50.76], [-6.78, 0.73, 49.28], [-3.42, 5.41, 49.28], [-7.48, 4.72, 49.23], [-2.72, 1.42, 49.23], [-1.06, 3.06, 47.62], [-1.06, 7.08, 47.08], [-5.1, 3.06, 47.08], [-5.1, 7.08, 46.55], [-6.71, 0.65, 44.9], [-3.48, 5.48, 44.9], [-7.52, 4.67, 44.87], [-2.68, 1.46, 44.87], [-1.06, 3.06, 43.22], [-1.06, 7.08, 42.68], [-5.1, 3.06, 42.68], [-5.1, 7.08, 42.15], [-6.71, 0.65, 40.49], [-3.48, 5.48, 40.49], [-7.52, 4.67, 40.47], [-2.68, 1.46, 40.47], [-1.06, 3.06, 38.82], [-1.06, 7.08, 38.28], [-5.1, 3.06, 38.28], [-5.1, 7.08, 37.74], [-6.73, 0.67, 36.13], [-3.48, 5.46, 36.13], [-7.47, 4.71, 36.03], [-2.72, 1.42, 36.01], [-1.05, 3.06, 34.51], [-1.06, 7.07, 33.8], [-5.1, 3.04, 33.79], [-5.13, 7.11, 33.25], [-6.88, 0.79, 31.86], [-3.38, 5.36, 31.89]], "largest_force_eV_per_A": 0.029}, "notes_on_the_results": {"warnings": ["BaTe₃'s bare levels, and so the dipole, are those of its partly filled plane, and may be far from a real surface's. So may the line-up, where the crystals hardly bond."]}, "run_times": ["structure search with the learned potential PET-MAD and D3 (112 atoms): 177 s on 16 vCPUs (AMD EPYC).", "r²SCAN+rVV10 potentials and edges of a bulk crystal in our DFT code, 2 runs (8 to 12 atoms): 6 to 9 s each on 16 vCPUs (AMD EPYC).", "HSE06 band edges of a bulk crystal in our DFT code (12 atoms): 29 s on 16 vCPUs (AMD EPYC).", "HSE06 band edges of a bulk crystal in our DFT code (8 atoms): 32 s on 16 vCPUs (Intel Xeon).", "r²SCAN+rVV10 relaxation of a slab in our DFT code, 3 runs (40 to 112 atoms): 55 to 336 s each on 16 vCPUs (AMD EPYC).", "r²SCAN+rVV10 single point of a slab in our DFT code, 3 runs (40 to 112 atoms): 44 to 284 s each on 16 vCPUs (AMD EPYC)."]}